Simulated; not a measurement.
{"formula": "Ca3LaRhO6", "space_group": "R-3c", "property": "phonon spectrum", "method": {"name": "harmonic phonons by finite displacements in r²SCAN", "program": "The DFT code for the forces and phonopy 4.13 for the interpolation, with our own scripts for the force constants and sums", "known_error": "In our tests of r²SCAN on insulators without moments, the highest optical frequency at Γ, without any longitudinal shift, was typically 1.3% from the measured one (91 crystals) and the entropy at 298 K 1.2% (62), with nine in ten within about 6 and 4%, but one soft polar mode was 30% too low."}, "notes": ["The force constants are from frozen waves at 4 distinct wavevectors, on a superlattice that is at least 13 Å across.", "The LO–TO splitting is from Born charges and ε∞ found by perturbation theory with r²SCAN.", "The optical frequencies at Γ are without the shift of the longitudinal modes.", "The sums over the modes are given whether or not the crystal survives to each temperature, and leave out anharmonicity and thermal expansion.", "An instability between the calculated wavevectors could be missed, as could a weak one to a uniform strain.", "The Debye temperature is that of a Debye spectrum with the same mean frequency, and can lie far from the usual one, which rests on the sound waves.", "The dispersion's lines are in the reciprocal axes of the conventional cell, and run from Γ up to the wave that doubles the primitive cell. A point with * is interpolated, which is least sure for the lowest branches, and can make a real mode imaginary. At ζ = 0 the longitudinal modes have their shift for that direction.", "Wavevectors q are in the reciprocal axes of the conventional cell.", "The remaining notes are on the crystal's structure and ground state.", "In our tests on compounds of Rh, Ir, Pd, Pt or Au with oxygen or a halogen, the gap in r²SCAN was typically 30 to 50% narrower than HSE06's, which may itself be too wide."], "structure": {"cell": {"a": 9.388, "c": 11.453}, "sites": [["Ca", "18e", 0.3717, 0, 0.25], ["La", "6a", 0, 0, 0.25], ["Rh", "6b", 0, 0, 0], ["O", "36f", 0.0356, 0.1974, 0.3973]], "relaxed_in": "r²SCAN", "starting_structure": "a guess, made by putting other elements into a known structure and scaling its cell"}, "values": {"has_imaginary_modes": false, "highest_frequency_cm-1": 599, "optical_frequencies_at_gamma_cm-1": [49, 49, 110, 110, 129, 138, 138, 143, 148, 150, 150, 153, 153, 167, 171, 189, 199, 199, 201, 203, 213, 213, 220, 225, 238, 238, 238, 238, 244, 260, 260, 271, 282, 282, 286, 286, 314, 314, 319, 351, 351, 358, 358, 370, 370, 372, 380, 395, 395, 430, 461, 466, 466, 472, 515, 515, 525, 532, 532, 542, 542, 545, 573], "highest_longitudinal_frequency_at_gamma_cm-1": 599, "frequencies_at_zone_boundary_cm-1": {"q = (1/2, 0, 1/2)": [44, 44, 68, 68, 111, 111, 119, 119, 132, 132, 148, 148, 155, 155, 171, 171, 174, 174, 180, 180, 195, 195, 210, 210, 213, 213, 233, 233, 236, 236, 245, 245, 259, 259, 275, 275, 290, 290, 308, 308, 316, 316, 354, 354, 363, 363, 374, 374, 379, 379, 404, 404, 464, 464, 480, 480, 498, 498, 515, 515, 534, 534, 561, 561, 578, 578], "q = (0, 1/2, 1)": [56, 59, 89, 91, 94, 113, 121, 127, 131, 142, 146, 147, 157, 167, 173, 176, 179, 180, 184, 186, 187, 199, 201, 208, 210, 222, 225, 227, 232, 235, 236, 237, 252, 260, 264, 270, 286, 293, 306, 318, 319, 330, 334, 349, 367, 368, 377, 379, 382, 391, 391, 425, 465, 473, 477, 486, 487, 499, 512, 529, 532, 541, 547, 567, 569, 589], "q = (0, 0, 3/2)": [87, 87, 87, 87, 109, 109, 126, 126, 144, 144, 144, 144, 162, 162, 172, 172, 172, 172, 192, 192, 192, 192, 210, 210, 210, 210, 216, 216, 229, 229, 249, 249, 249, 249, 260, 260, 314, 314, 314, 314, 315, 315, 350, 350, 350, 350, 386, 386, 386, 386, 397, 397, 476, 476, 484, 484, 484, 484, 535, 535, 552, 552, 564, 564, 564, 564]}, "dispersion_cm-1": {"(ζ, 0, 0)": {"ζ = 0": [0, 0, 0, 49, 49, 110, 129, 132, 138, 143, 145, 148, 150, 150, 153, 163, 167, 171, 189, 199, 199, 201, 203, 213, 220, 225, 229, 238, 238, 238, 244, 260, 260, 271, 278, 282, 286, 286, 298, 314, 319, 322, 351, 351, 358, 358, 370, 370, 372, 380, 395, 397, 430, 461, 466, 472, 514, 515, 515, 525, 532, 542, 542, 545, 573, 599], "ζ = 3/4*": [64, 71, 78, 81, 91, 109, 125, 126, 138, 139, 146, 151, 156, 163, 165, 169, 171, 175, 187, 192, 194, 199, 206, 208, 214, 217, 220, 229, 231, 236, 238, 251, 252, 255, 269, 273, 281, 302, 313, 314, 318, 323, 354, 358, 358, 366, 372, 377, 380, 384, 390, 423, 463, 469, 476, 482, 490, 499, 517, 523, 545, 549, 551, 559, 567, 584], "ζ = 3/2": [56, 59, 89, 91, 94, 113, 121, 127, 131, 142, 146, 147, 157, 167, 173, 176, 179, 180, 184, 186, 187, 199, 201, 208, 210, 222, 225, 227, 232, 235, 236, 237, 252, 260, 264, 270, 286, 293, 306, 318, 319, 330, 334, 349, 367, 368, 377, 379, 382, 391, 391, 425, 465, 473, 477, 486, 487, 499, 512, 529, 532, 541, 547, 567, 569, 589]}, "(ζ, ζ, 0)": {"ζ = 0": [0, 0, 0, 49, 49, 110, 129, 132, 138, 143, 145, 148, 150, 150, 153, 163, 167, 171, 189, 199, 199, 201, 203, 213, 220, 225, 229, 238, 238, 238, 244, 260, 260, 271, 278, 282, 286, 286, 298, 314, 319, 322, 351, 351, 358, 358, 370, 370, 372, 380, 395, 397, 430, 461, 466, 472, 514, 515, 515, 525, 532, 542, 542, 545, 573, 599], "ζ = 1/3*": [44, 57, 73, 80, 93, 109, 118, 126, 137, 144, 147, 153, 157, 159, 163, 169, 171, 184, 189, 191, 194, 202, 204, 207, 209, 217, 226, 228, 231, 237, 238, 248, 258, 259, 262, 284, 286, 292, 304, 305, 318, 331, 338, 354, 365, 367, 370, 377, 378, 387, 388, 421, 459, 475, 478, 486, 489, 502, 511, 516, 535, 544, 548, 562, 571, 592], "ζ = 1/2": [56, 59, 89, 91, 94, 113, 121, 127, 131, 142, 146, 147, 157, 167, 173, 176, 179, 180, 184, 186, 187, 199, 201, 208, 210, 222, 225, 227, 232, 235, 236, 237, 252, 260, 264, 270, 286, 293, 306, 318, 319, 330, 334, 349, 367, 368, 377, 379, 382, 391, 391, 425, 465, 473, 477, 486, 487, 499, 512, 529, 532, 541, 547, 567, 569, 589]}, "(0, 0, ζ)": {"ζ = 0": [0, 0, 0, 49, 49, 110, 110, 129, 138, 138, 144, 148, 150, 150, 153, 153, 167, 184, 189, 199, 199, 201, 203, 213, 213, 220, 238, 238, 238, 238, 243, 260, 260, 271, 276, 282, 282, 286, 286, 314, 314, 319, 351, 351, 358, 358, 370, 370, 380, 395, 395, 415, 461, 466, 466, 472, 515, 515, 525, 532, 532, 542, 542, 545, 570, 573], "ζ = 3/4*": [61, 61, 73, 73, 95, 118, 119, 119, 136, 142, 147, 147, 153, 153, 159, 159, 166, 174, 181, 200, 200, 200, 203, 203, 217, 217, 232, 232, 242, 242, 245, 245, 248, 260, 267, 267, 279, 311, 311, 315, 315, 343, 352, 352, 365, 365, 368, 368, 387, 387, 387, 423, 460, 466, 466, 472, 502, 502, 512, 537, 537, 552, 557, 563, 565, 565], "ζ = 3/2": [87, 87, 87, 87, 109, 109, 126, 126, 144, 144, 144, 144, 162, 162, 172, 172, 172, 172, 192, 192, 192, 192, 210, 210, 210, 210, 216, 216, 229, 229, 249, 249, 249, 249, 260, 260, 314, 314, 314, 314, 315, 315, 350, 350, 350, 350, 386, 386, 386, 386, 397, 397, 476, 476, 484, 484, 484, 484, 535, 535, 552, 552, 564, 564, 564, 564]}}, "density_of_states": {"bin_width_cm-1": 40, "percent_of_modes": [0, 5, 5, 10, 12, 13, 9, 7, 5, 10, 2, 5, 6, 6, 4]}, "mean_frequency_cm-1": 291, "mean_frequency_by_element_cm-1": {"Ca": 197, "La": 146, "Rh": 250, "O": 370}, "debye_temperature_of_the_mean_frequency_K": 559, "widest_gap_cm-1": 0, "zero_point_energy_meV_per_atom": 54.2, "vibrational_free_energy_meV_per_atom": {"50 K": 54, "100 K": 52, "200 K": 41, "298 K": 22, "600 K": -75, "1000 K": -262}, "vibrational_entropy_J_per_K_mol_atoms": {"50 K": 1.5, "100 K": 5.6, "200 K": 14.9, "298 K": 22.5, "600 K": 38.3, "1000 K": 50.6}, "isochoric_heat_capacity_J_per_K_mol_atoms": {"50 K": 3.2, "100 K": 9.4, "200 K": 17.3, "298 K": 20.7, "600 K": 23.7, "1000 K": 24.5}, "isochoric_specific_heat_at_298_K_J_per_g_K": 0.498, "mean_on_site_force_constant_N_per_m": {"Ca": 101, "La": 252, "Rh": 503, "O": 146}, "rms_displacement_along_one_axis_at_298_K_Å": {"Ca": 0.091, "La": 0.085, "Rh": 0.063, "O": 0.095}, "rms_displacement_along_one_axis_at_0_K_Å": {"Ca": 0.05, "La": 0.035, "Rh": 0.031, "O": 0.06}, "rms_displacement_by_axis_at_298_K_Å": {"Ca": {"c": 0.089, "perpendicular to c": 0.092}, "La": {"c": 0.061, "perpendicular to c": 0.096}, "Rh": {"c": 0.057, "perpendicular to c": 0.066}, "O": {"c": 0.085, "perpendicular to c": 0.1}}}, "ground_state": {"method": "r²SCAN", "program": "dft", "energy_above_hull_meV_per_atom": 104, "magnetic_order": "none"}, "notes_on_the_results": {"notes": ["The zone's boundary is listed only where a wave doubles the cell. The softest mode there has 54% of its kinetic energy on La, 21% on Ca and 17% on O, and moves the atoms mostly perpendicular to c. La moves furthest.", "The spectrum has no gap wider than 6 cm⁻¹."]}, "run_times": {"this_property": ["r²SCAN single point (22 atoms, 128 k-points): 16 s on 4 vCPUs (AMD EPYC).", "r²SCAN single point, 56 runs: from 13 s (22 atoms, 128 k-points) to 70 s (44 atoms, 4×4×4 k-mesh) on 16 vCPUs, summing to 33 min.", "r²SCAN DFPT permittivity and Born charges with their ground state (22 atoms, 54 k-points, further k-points of its own for the field's response): 19 s on 16 vCPUs (AMD EPYC).", "phonopy, phonon spectrum and thermal properties from given force constants (22 atoms): 3 s on 4 vCPUs (AMD EPYC).", "phonopy, phonon density of states from given force constants (22 atoms): 2 s on 4 vCPUs (AMD EPYC).", "phonopy, phonon dispersion from given force constants (22 atoms): 2 s on 4 vCPUs (AMD EPYC).", "Together these used 9.0 vCPU-hours."]}}